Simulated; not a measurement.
{"formula": "Ba2YHO3", "space_group": "P4/nmm", "property": "effective masses", "method": {"name": "r²SCAN without spin–orbit coupling or phonons, as the bare bands' conductivity masses, averaged over each edge's carriers at 300 K", "program": "The DFT code and BoltzTraP2 26.3.1", "known_error": "In our tests against HSE06 with spin–orbit coupling, r²SCAN's mean masses were 8% off for the electrons of 12 semiconductors and 13% off for the holes of nine, which were mostly too light."}, "notes": ["A carrier's mass is the harmonic mean over directions.", "The distance to the next band is the least at one k-point, among the states within 0.1 eV of the edge.", "Coordinates of k are in the reciprocal axes of the conventional cell.", "The remaining notes are on the crystal's structure and ground state.", "The gap in r²SCAN is typically 20 to 30% too narrow, by our tests."], "structure": {"origin_choice": 2, "cell": {"a": 4.371, "c": 13.874}, "sites": [["Ba", "2c", 0.25, 0.25, 0.1004], ["Ba", "2c", 0.25, 0.25, 0.375], ["Y", "2c", 0.25, 0.25, 0.7638], ["O", "2c", 0.25, 0.25, 0.9204], ["O", "4f", 0.75, 0.25, 0.2599], ["H", "2c", 0.25, 0.25, 0.5781]], "relaxed_in": "r²SCAN", "starting_structure": "a guess, made by putting other elements into another crystal's structure, and relaxing or resizing it with learned potentials"}, "values": {"electron_mass_mₑ": 0.83, "electron_masses_by_direction_mₑ": {"in the ab plane": 0.57, "along c": 7.8}, "electron_density_of_states_mass_mₑ": 1.0, "effective_density_of_conduction_states_at_300_K_per_cm3": 2.6e+19, "conduction_bottom_at": "Γ", "distance_to_the_next_conduction_band_eV": 0.61, "hole_mass_mₑ": 2.9, "hole_masses_by_direction_mₑ": {"in the ab plane": 3.2, "along c": 2.5}, "hole_density_of_states_mass_mₑ": 5.5, "effective_density_of_valence_states_at_300_K_per_cm3": 3.2e+20, "valence_top_at": "near k = (0.11, 0.1, 0)", "distance_to_the_next_valence_band_eV": 0.0}, "ground_state": {"method": "r²SCAN", "program": "dft", "energy_above_hull_meV_per_atom": 0, "magnetic_order": "none"}, "run_times": {"this_property": ["r²SCAN single point with band energies, 2 runs (14 atoms, 32 k-points): 9 s (bands at 30 k-points) and 9 s (bands at 1 k-point) on 4 vCPUs (AMD EPYC).", "r²SCAN single point with band energies, 4 runs (14 atoms, 32 k-points): from 6 s (bands at 121 k-points) to 13 s (bands at 320 k-points) on 16 vCPUs, summing to 37 s.", "BoltzTraP2, band interpolation and Boltzmann transport (14 atoms, 8 bands, 264 irreducible k-points): 5 s on 4 vCPUs (Intel Xeon).", "Together these used 11 vCPU-minutes."]}}